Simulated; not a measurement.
{"series": "Adsorption of HCOOH on bixbyite In₂O₃(111)", "what_changes": "how the surface is ended", "about": "These values are gathered from the members' own records, and the series may have further members that aren't given here. A pair of members is compared in the methods that have both. The methods disagree on it if two put it in opposite orders, each by more than any stated margin, and it's otherwise too close to tell if one is within that margin. Signs are counted likewise. A percentage is null where the mean size is within the margin. Agreement between methods doesn't show that they're right.", "quantities": [{"quantity": "adsorption energy, in eV", "methods_and_checks": ["Plane-wave PAW DFT, with one adsorbate in a periodic slab's cell. A learned potential proposed the poses, r²SCAN+rVV10 relaxed the best, and the other functionals took its lowest structure, which they relaxed again on metals and left as it was elsewhere, so another form may be lower in them. Each value is for the lowest structure found in which the adsorbate stays whole, counted from the clean slab and the free adsorbate, and is negative for binding. A member that reacted in every start, or in effect in its lowest structure, is missing. Reactions weren't searched for and no barrier was calculated, so a member with no remark on a lower product may be only metastable too. Members can also differ in their cell, as each one's coverage shows, and unlike surfaces in their slab's thickness and in how fully they're ended."], "members": [{"member": "bare bixbyite In₂O₃(111)", "note": "0.6 per nm²; C bonded to the surface's O at 1.35 Å, with 2 In–O bonds of the slab opened; the search also met a lower product of a reaction, at -2.74 eV in r²SCAN+rVV10", "r²SCAN+rVV10": -1.15, "rev-vdW-DF2": -0.82, "RPBE-D3": -0.53, "HSE06-D3": -1.17, "ωB97M-V": -1.21}, {"member": "fluorinated bixbyite In₂O₃(111), with 3.4 bridging F per nm²", "note": "0.6 per nm²; O bonded to the surface's In at 2.26 Å, hydrogen-bonded, with 1 In–F bond of the slab opened; the search also met a lower product of a reaction, at -1.96 eV in r²SCAN+rVV10; its class is unchecked against measurements", "r²SCAN+rVV10": -1.36, "rev-vdW-DF2": -1.15, "RPBE-D3": -0.99, "HSE06-D3": -1.33, "ωB97M-V": -1.29}, {"member": "hydroxylated bixbyite In₂O₃(111), with 3.4 bridging OH per nm²", "note": "0.6 per nm²; C bonded to the surface's O at 1.42 Å, hydrogen-bonded; the search also met a lower product of a reaction, at -1.75 eV in r²SCAN+rVV10; its class is unchecked against measurements", "r²SCAN+rVV10": -1.24, "rev-vdW-DF2": -0.81, "RPBE-D3": -0.39, "HSE06-D3": -1.2, "ωB97M-V": -1.24}], "agreement": {"margin": 0.05, "all methods": {"on_each_member's_sign": {"agree": 3, "disagree": 0}, "on_each_pair's_order": {"agree": 1, "disagree": 1, "too_close_to_tell": 1}}, "rev-vdW-DF2 against r²SCAN+rVV10": {"on_each_member's_sign": {"agree": 3, "disagree": 0}, "on_each_pair's_order": {"agree": 2, "disagree": 0, "too_close_to_tell": 1}, "mean_difference": 0.323, "mean_absolute_difference_as_percent_of_the_mean_size": 25.9, "mean_absolute_difference_in_changes_between_members_as_percent_of_their_mean_size": 104.8}, "RPBE-D3 against r²SCAN+rVV10": {"on_each_member's_sign": {"agree": 3, "disagree": 0}, "on_each_pair's_order": {"agree": 2, "disagree": 1}, "mean_difference": 0.613, "mean_absolute_difference_as_percent_of_the_mean_size": 49.1, "mean_absolute_difference_in_changes_between_members_as_percent_of_their_mean_size": 228.6}, "HSE06-D3 against r²SCAN+rVV10": {"on_each_member's_sign": {"agree": 3, "disagree": 0}, "on_each_pair's_order": {"agree": 2, "disagree": 0, "too_close_to_tell": 1}, "mean_difference": 0.0167, "mean_absolute_difference_as_percent_of_the_mean_size": 2.4, "mean_absolute_difference_in_changes_between_members_as_percent_of_their_mean_size": 28.6}, "ωB97M-V against r²SCAN+rVV10": {"on_each_member's_sign": {"agree": 3, "disagree": 0}, "on_each_pair's_order": {"agree": 1, "disagree": 0, "too_close_to_tell": 2}, "mean_difference": 0.00333, "mean_absolute_difference_as_percent_of_the_mean_size": 3.5, "mean_absolute_difference_in_changes_between_members_as_percent_of_their_mean_size": 61.9}}}]}